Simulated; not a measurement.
{"formula": "Sc3Mg3PtSi2", "space_group": "P-62m", "property": "orbital make-up of the electronic states", "method": {"name": "r²SCAN, with Löwdin's projections of the states", "program": "our DFT code", "known_error": "In our tests on 61 crystals, our DFT code and VASP agreed within 0.05 eV on a centre and 1 point on a share nine times in ten, but another choice of orbitals often changes a share by 10 to 60% of itself, and typically moves a centre by 0.1 eV, or by 0.3 for an early metal's d and 0.7 for a metal's p."}, "notes": ["Our DFT code projects the states on free atoms' orbitals, made orthogonal by Löwdin's method, and our own script averages over energy, so counts and shares are approximate.", "A shell's centre is the mean energy of the middle 80% of its filled states, over all its element's atoms, and its marks are the means around their 10% and 90% points. Its count includes its share of the bonds, so a formally empty shell has one too.", "Energies are from the Fermi level, and states are counted down to −12 eV, or −17 for Sc 3d and Si 3p. A shell may have gaps between its marks, so its centre is a mean and needn't be a level. Weight in a distant band can pull a mark far out, and the centre too.", "Densities of states are of both spins, and are converged to about 5%, except beside narrow peaks and in dips. Those at the Fermi level are averaged over about 0.1 eV, so beside a steep edge they take in its tail.", "The rest of the states lies in shells that aren't named, such as most elements' outer s, or in no orbital, as between the atoms. Most metals' empty p shells aren't projected on, so their neighbours' counts and shares take in part of that weight.", "The d shell of Sc is wide enough to take in part of the neighbours' states, so its weight in the filled states and at the Fermi level can be too high.", "These states are calculated without spin–orbit coupling, which would split Pt 5d."], "structure": {"cell": {"a": 6.962, "c": 4.05}, "sites": [["Sc", "3f", 0.4157, 0, 0], ["Mg", "3g", 0.7534, 0, 0.5], ["Pt", "1a", 0, 0, 0], ["Si", "2d", "1/3", "2/3", 0.5]], "relaxed_in": "r²SCAN", "starting_structure": "a guess, made by putting other elements into another crystal's structure, and relaxing or resizing it with learned potentials"}, "values": {"filled_shells": {"Sc 3d": {"electrons_per_atom": 1.9, "centre_eV": -1.82, "lower_mark_eV": -5.0, "upper_mark_eV": -0.4}, "Pt 5d": {"electrons_per_atom": 9.3, "centre_eV": -3.55, "lower_mark_eV": -4.2, "upper_mark_eV": -2.7}, "Si 3p": {"electrons_per_atom": 3.8, "centre_eV": -2.44, "lower_mark_eV": -4.3, "upper_mark_eV": -1.0}}, "states_at_the_fermi_level_per_eV_per_atom": 0.26, "mean_states_per_eV_per_atom_in_ranges_from_the_fermi_level": {"−1.5 to 0 eV": 0.5, "−0.3 to 0 eV": 0.29, "0 to 0.3 eV": 0.3, "0 to 1.5 eV": 0.61}, "shares_at_the_fermi_level_percent": {"Sc 3d": 58, "Si 3p": 12, "Pt 5d": 2, "the rest": 28}, "states_at_the_fermi_level_per_eV_per_atom_of_its_element": {"Sc 3d": 0.46, "Pt 5d": 0.058, "Si 3p": 0.14}}, "ground_state": {"method": "r²SCAN", "program": "our DFT code", "energy_above_hull_meV_per_atom": 0, "magnetic_order": "none"}, "notes_on_the_results": {"notes": ["Within 1.5 eV of the Fermi level the density of states, per eV and atom and averaged over about 0.1 eV, is highest (1.33) at +1.05 eV. It stays above half of that from +0.78 to +1.38 eV. Within 1.5 eV of the Fermi level it is lowest (0.21) at +0.35 eV."]}, "run_times": {"this_property": ["Our DFT code, r²SCAN single point with density of states (9 atoms, 324 k-points, 1,936-point k-mesh for the density of states): 23 s on 16 vCPUs (AMD EPYC)."]}}